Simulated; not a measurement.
{"film": "amorphous In–Ga–Zn oxide (In:Ga:Zn = 3:1:1)", "defect": "an oxygen vacancy", "series": "Oxygen vacancies in amorphous In–Ga–Zn oxide (In:Ga:Zn = 3:1:1), from site to site", "method": "Plane-wave PAW DFT in our DFT code, at the one k-point (¼, ¼, ¼) and at the film's own fixed lattice. r²SCAN found the structures, with the middle of a smooth cutoff at 330 eV in the searches and then at 540 eV. HSE06, DD-PBE0 and HISS are single points at those structures, at 510 eV. DD-PBE0 has 1/ε∞ = 0.26 of exact exchange, by the film's calculated ε∞, and HISS is a double range-separated hybrid. An even number of electrons was relaxed without spin, and then tested for a lower magnetic state in r²SCAN, but in the hybrids only at saddles with a narrow gap. \"HSE06, relaxed\" is no single point, but has each structure converged again in HSE06. At each charge DFT relaxed starting structures about the site, and for a full shell that stayed there a learned potential proposed more. The lowest form at the site was taken, which needn't be the lowest in the cell. Where hops were searched, it then settled, step by step, into any lower minimum that it reaches with its electrons kept, either over less than 0.2 eV or, if that minimum is no hop away, by a way no higher than its lowest hop. Values are for the settled form unless they say otherwise. A vacancy lies at that O site of the perfect film which is left over when all O are matched to those by the least movement, so it can move while trapped electrons stay on some of the same metals. An ionised one often settles at another site, and its main level then includes that move. Annealing, which wasn't done, would let an ionised one find lower sites and the glass close up further about it, and so raise its levels. A hop moves an O or H by over 1.5 Å to another site, or changes what an H is bonded to. It keeps any trapped electrons at every minimum and saddle on its way, and in r²SCAN has a barrier back of at least 0.15 eV. Its barrier is r²SCAN's highest saddle over the start, with no zero-point energy or correction for images. Where it has several, those within 0.1 eV of that one were tested too, and some lower ones, as where its prefactor is large. Its rate adds the waiting time over any of them that lengthens the wait by a quarter or more in some method. An untested one may still be the slowest. A rate is along that one way, and counts no time in any minimum but the start. A hop's end may fall further. A single hop may be undone, so these aren't the activation energies of diffusion. Climbing-image nudged elastic bands (NEBs) ran towards the likeliest neighbouring minima. A saddle was sought at each hump, and any that converged was relaxed down both sides, until saddles, or NEBs with no hump, joined the two ends, or a few rounds had run. The lowest hops found are given, with each sort of end in turn. Rates are from harmonic transition-state theory with quantum modes and no thermal expansion, times Skodje and Truhlar's tunnelling factor for a parabolic barrier. A prefactor is one saddle's rate divided by exp(−barrier/kT), so it includes the zero-point energy, which the barrier leaves out. Every method's rate has r²SCAN's prefactor, in which any other mode within 15 cm⁻¹ of zero counts as 15. The modes are the whole cell's, at the lower cutoff. Structures and charges are r²SCAN's. In, Ga and Zn count as bonded to O within 2.65, 2.35 and 2.5 Å, and to H within 2.45, 2.2 and 2.25. A bond to O is broken or made if it passes that by 0.15 Å on both sides. Coordinates are in Å from the O, the vacant site, the H or the middle of two H.", "film's_making": "The film is modelled by 8 cubic, periodic and stoichiometric cells of 168 atoms, with no surface and no hydrogen of their own. A learned potential cooled each from a melt, at 10 K/ps from 1,900 to 700 K, at no pressure. r²SCAN relaxed the cells to zero pressure, though a cube keeps a shear stress of about 1 GPa, and aged them: it put a vacancy (neutral, and +2) or a proton at each O, or a hydride beside each metal atom, relaxed, undid that and relaxed again, and kept any form that was over 0.04 eV lower with no O–O or metal–metal bond. A wider search can still find lower ones. A sputtered or ALD film isn't made so, and its structure may differ.", "known_errors": "At 34 sites r²SCAN's search was repeated with twice the effort and another seed. Of their 50 lowest barriers, 37 stayed within 0.05 eV. The rest moved by a median of 24%, and three several-fold, mostly as the defect began in another form. At the full cutoff and with opposite finite differences, 12 hops' r²SCAN prefactors moved by 0.08 of a decade (root mean square; 20%), but the harmonic approximation itself wasn't tested. Converged again in cells eight times as large, in r²SCAN at the lower cutoff, 61 barriers moved by 0.10 eV (root mean square; 12% of their mean), and most where the defect rearranges the film widely. Nine more had saddles whose filled level lay over r²SCAN's conduction edge or within 0.3 eV of it, and at least four of those ionised. Even with their electrons kept at the defect, the nine fell by 25% on average (17% in HSE06 at those structures), and two by over 75%. At the same structures, 31 r²SCAN barriers differed in VASP by 0.05 eV (root mean square; 6%). Against the RPA at the same structures, 36 barriers of defects with H were on average 12% lower in r²SCAN, and 7 to 8% in HSE06 and DD-PBE0, while HISS's scattered by 12%. For 24 of bare vacancies, the root mean square difference was 5% in HSE06 and DD-PBE0, 10% in r²SCAN and 14% in HISS. ", "lab_check": "We found no measured barrier or rate that is known to be this defect's, so these values are unchecked. Models of films' anneals and transistors' drift that were built on like calculations have missed their tests against measurements.", "cell": {"atoms": "In42 Ga14 Zn14 O98", "side_Å": 12.91, "film's_density_g/cm³": 6.27}, "site": "cell 7, site 113 (In2Ga), an O that was chosen at random, apart from its cell's others", "charges": [{"charge": "+2", "start": {"vacant_O_site_in_the_perfect_film": {"its_metals_(and_how_many_O_each_has)": "Ga at 1.83 Å (4 O), In at 2.07 Å (5 O), In at 2.20 Å (6 O)", "Bader_charge_e": -1.27, "electron's_potential_energy_over_the_mean_at_O_eV": 0.08}}, "search": "12 relaxations at neighbouring places, 23 NEBs and 25 saddles", "hops": [{"hop": "the vacancy moves", "saddles_on_the_way": 2, "film's_change": {"furthest_move": "O by 2.08 Å", "move_over_0.5_Å": "6 O, 1 Zn, 1 In and 1 Ga", "bonds_broken": "3 In–O, 2 Ga–O and 2 Zn–O", "bonds_made": "4 In–O, 2 Ga–O and 2 Zn–O"}, "saddle": {"its_unstable_mode_moves_most": "O", "moving_O's_metals": "In at 2.11 Å (5 O), In at 2.11 Å (6 O), In at 2.14 Å (5 O)", "atoms_within_3.5_Å_of_the_moving_O_xyz": "O 0.00 0.00 0.00; In -1.10 1.09 -1.42; In 0.52 -1.71 1.13; In 1.34 1.48 0.79; O 2.41 -0.35 1.12; Ga 1.04 -1.12 -2.30; O 0.18 2.69 -0.72; O 1.00 -2.59 -1.00; O 0.37 0.60 -2.94; O -2.92 1.04 -0.52; O -0.04 -1.19 3.20; O -0.97 -3.21 0.87", "imaginary_wavenumber_cm⁻¹": 78}, "end": {"metals_about_the_emptied_site": "In2Ga"}, "end_over_the_start_eV": {"r²SCAN": -0.15, "HSE06": -0.02, "DD-PBE0": -0.01, "HISS": 0.16, "HSE06, relaxed": -0.07}, "barrier_eV": {"r²SCAN": 0.22, "HSE06": 0.34, "DD-PBE0": 0.35, "HISS": 0.51, "HSE06, relaxed": 0.37}, "barrier's_range_across_methods": {"eV": 0.29, "percent_of_their_mean": 82}, "zero-point_change_eV": -0.07, "rates": {"100 °C": {"prefactor_THz": 9.8, "log10_of_the_rate_per_second": {"r²SCAN": 10.0, "HSE06": 8.4, "DD-PBE0": 8.3, "HISS": 6.1, "HSE06, relaxed": 8.0}, "range_in_decades": 4.0}, "250 °C": {"prefactor_THz": 7.4, "log10_of_the_rate_per_second": {"r²SCAN": 10.7, "HSE06": 9.6, "DD-PBE0": 9.5, "HISS": 7.9, "HSE06, relaxed": 9.3}, "range_in_decades": 2.8}, "400 °C": {"prefactor_THz": 6.6, "log10_of_the_rate_per_second": {"r²SCAN": 11.2, "HSE06": 10.3, "DD-PBE0": 10.2, "HISS": 9.0, "HSE06, relaxed": 10.0}, "range_in_decades": 2.2}}}, {"hop": "the vacancy moves", "saddles_on_the_way": 2, "film's_change": {"furthest_move": "O by 1.89 Å", "move_over_0.5_Å": "5 O", "bonds_broken": "4 In–O and 2 Zn–O", "bonds_made": "4 In–O, 1 Ga–O and 2 Zn–O"}, "saddle": {"its_unstable_mode_moves_most": "O", "moving_O's_metals": "Ga at 1.76 Å (4 O), In at 1.97 Å (4 O)", "atoms_within_3.5_Å_of_the_moving_O_xyz": "O 0.00 0.00 0.00; Ga 0.86 -1.33 -0.77; In -1.40 1.11 0.82; O 2.58 -0.71 -0.63; O -0.03 2.78 0.89; O -0.63 0.61 2.81; In 0.31 -1.44 2.74; O 1.00 -2.98 0.17; O 0.29 -2.21 -2.34; In 1.19 1.75 2.45; O 2.07 -0.18 2.50; In 1.40 2.94 -0.78; O -2.01 -2.72 -0.51", "imaginary_wavenumber_cm⁻¹": 131}, "end": {"metals_about_the_emptied_site": "In2GaZn"}, "end_over_the_start_eV": {"r²SCAN": 0.21, "HSE06": 0.27, "DD-PBE0": 0.27, "HISS": 0.34, "HSE06, relaxed": 0.31}, "barrier_eV": {"r²SCAN": 0.61, "HSE06": 0.66, "DD-PBE0": 0.66, "HISS": 0.71, "HSE06, relaxed": 0.69}, "barrier's_range_across_methods": {"eV": 0.1, "percent_of_their_mean": 15}, "zero-point_change_eV": -0.01, "rates": {"100 °C": {"prefactor_THz": 2.3, "log10_of_the_rate_per_second": {"r²SCAN": 4.1, "HSE06": 3.5, "DD-PBE0": 3.5, "HISS": 2.8, "HSE06, relaxed": 3.1}, "range_in_decades": 1.3}, "250 °C": {"prefactor_THz": 2.2, "log10_of_the_rate_per_second": {"r²SCAN": 6.4, "HSE06": 6.0, "DD-PBE0": 6.0, "HISS": 5.5, "HSE06, relaxed": 5.7}, "range_in_decades": 0.9}, "400 °C": {"prefactor_THz": 2.2, "log10_of_the_rate_per_second": {"r²SCAN": 7.8, "HSE06": 7.4, "DD-PBE0": 7.4, "HISS": 7.0, "HSE06, relaxed": 7.2}, "range_in_decades": 0.7}}}, {"hop": "the vacancy moves", "saddles_on_the_way": 3, "at_the_highest": "a rearrangement on the way", "film's_change": {"furthest_move": "O by 1.67 Å", "move_over_0.5_Å": "5 O, 1 In and 1 Zn", "bonds_broken": "3 In–O, 3 Ga–O and 1 Zn–O", "bonds_made": "4 In–O, 1 Ga–O and 1 Zn–O"}, "saddle": {"its_unstable_mode_moves_most": "O", "moving_O's_metals": "Ga at 1.84 Å (4 O), Ga at 2.18 Å (5 O), In at 2.42 Å (6 O)", "atoms_within_3.5_Å_of_the_moving_O_xyz": "O 0.00 0.00 0.00; Ga -0.17 -0.40 -1.79; Ga 2.07 0.61 -0.29; In 0.63 -2.13 0.94; O 2.22 -0.65 1.17; O 1.82 -0.42 -1.90; In 0.07 2.66 0.89; O -0.05 -1.10 2.70; O 1.61 2.43 -0.41; O -0.98 0.94 -2.72; Zn -1.79 -0.43 2.53; O -0.69 -2.11 -2.30; O -1.26 -2.98 0.50; Ga -2.71 -1.93 0.10", "imaginary_wavenumber_cm⁻¹": 45}, "end": {"metals_about_the_emptied_site": "InGa2"}, "end_over_the_start_eV": {"r²SCAN": 0.26, "HSE06": 0.38, "DD-PBE0": 0.39, "HISS": 0.45, "HSE06, relaxed": 0.39}, "barrier_eV": {"r²SCAN": 0.75, "HSE06": 0.78, "DD-PBE0": 0.79, "HISS": 0.79, "HSE06, relaxed": 0.81}, "barrier's_range_across_methods": {"eV": 0.06, "percent_of_their_mean": 8}, "zero-point_change_eV": -0.01, "other_saddles_that_slow_it": [{"over_r²SCAN's_highest_eV": {"r²SCAN": -0.02, "HSE06": -0.02, "DD-PBE0": -0.02, "HISS": -0.01}, "imaginary_wavenumber_cm⁻¹": 95, "zero-point_change_eV": -0.02, "prefactor_THz": {"100 °C": 7.8, "250 °C": 7.6, "400 °C": 7.5}}], "rates": {"100 °C": {"prefactor_THz": 7.1, "log10_of_the_rate_per_second": {"r²SCAN": 2.5, "HSE06": 2.1, "DD-PBE0": 2.1, "HISS": 1.9, "HSE06, relaxed": 1.7}, "range_in_decades": 0.8}, "250 °C": {"prefactor_THz": 7.2, "log10_of_the_rate_per_second": {"r²SCAN": 5.4, "HSE06": 5.1, "DD-PBE0": 5.1, "HISS": 5.0, "HSE06, relaxed": 4.8}, "range_in_decades": 0.6}, "400 °C": {"prefactor_THz": 7.2, "log10_of_the_rate_per_second": {"r²SCAN": 7.0, "HSE06": 6.8, "DD-PBE0": 6.8, "HISS": 6.7, "HSE06, relaxed": 6.5}, "range_in_decades": 0.4}}, "notes": ["Its rates count the other saddle given too, while the barrier and the prefactor beside them are those of r²SCAN's highest alone. A height over it is from single points at both saddles, as the search left them, with spin tested only at a narrow gap. Relaxed HSE06 takes HSE06's."]}], "notes": ["The search also has a saddle that r²SCAN converged from a structure to which HSE06 had carried a higher one."]}, {"charge": "0", "start": {"vacant_O_site_in_the_perfect_film": {"its_metals_(and_how_many_O_each_has)": "Ga at 1.83 Å (4 O), In at 2.07 Å (5 O), In at 2.20 Å (6 O)", "Bader_charge_e": -1.27, "electron's_potential_energy_over_the_mean_at_O_eV": 0.08}, "trapped_electrons": {"of_the_highest_filled_level": "In with 3 O has 21% (and gains 0.73 e), Ga with 3 O has 14% (and gains 0.42 e)", "closest_of_those_metals": "In–Ga at 2.66 Å, against 3.04 in the perfect film"}}, "search": "13 relaxations at neighbouring places, 20 NEBs and 20 saddles", "ionising": "It can give electrons to the conduction band. In r²SCAN the lowest such way found has its top 0.57 eV over the start. That is only an upper bound, and has no rate, since the band lies well over its true edge at this k-point. That way is lower than any hop that was found at this charge, so in r²SCAN it would probably ionise first.", "hops": [{"hop": "the vacancy moves", "saddles_on_the_way": 2, "film's_change": {"furthest_move": "O by 2.52 Å", "move_over_0.5_Å": "4 O and 2 In", "bonds_broken": "6 In–O and 1 Zn–O", "bonds_made": "8 In–O, 2 Ga–O and 2 Zn–O"}, "saddle": {"its_unstable_mode_moves_most": "O", "moving_O's_metals": "Ga at 1.82 Å (3 O), In at 2.25 Å (6 O), In at 2.39 Å (6 O), In at 2.65 Å (6 O)", "atoms_within_3.5_Å_of_the_moving_O_xyz": "O 0.00 0.00 0.00; Ga -1.11 0.08 -1.43; In 1.53 1.04 1.28; In 0.44 -2.08 1.10; In 1.59 -0.58 -2.04; O -1.23 -2.48 -0.01; O 1.45 -2.38 -0.77; O -0.10 0.69 2.80; O 2.65 1.11 -0.55; O 2.11 -0.98 1.83; O -2.05 1.71 -1.58; O 0.46 2.98 0.96; O -1.96 -1.29 -2.41; O 0.65 2.70 -2.07", "imaginary_wavenumber_cm⁻¹": 184}, "end": {"trapped_electrons": {"of_the_highest_filled_level": "Ga with 3 O has 21% (and gains 0.63 e), In with 5 O has 17% (and gains 0.51 e)", "closest_of_those_metals": "Ga–In at 2.75 Å, against 3.31 in the perfect film"}, "metals_about_the_emptied_site": "In2Ga"}, "end_over_the_start_eV": {"r²SCAN": 0.04, "HSE06": 0.18, "DD-PBE0": 0.2, "HISS": 0.47, "HSE06, relaxed": 0.2}, "barrier_eV": {"r²SCAN": 1.7, "HSE06": 2.12, "DD-PBE0": 2.24, "HISS": 2.9, "HSE06, relaxed": 2.11}, "barrier's_range_across_methods": {"eV": 1.2, "percent_of_their_mean": 54}, "zero-point_change_eV": -0.14, "rates": {"100 °C": {"prefactor_THz": 820.0, "log10_of_the_rate_per_second": {"DD-PBE0": -15.4}}, "250 °C": {"prefactor_THz": 460.0, "log10_of_the_rate_per_second": {"DD-PBE0": -6.9}}, "400 °C": {"prefactor_THz": 350.0, "log10_of_the_rate_per_second": {"DD-PBE0": -2.2}}}, "notes": ["At the saddle, in r²SCAN, HSE06, HISS and relaxed HSE06, the highest filled level lies over the conduction edge or within 0.3 eV of it, so in a larger cell the band may take its electrons.", "At the saddle, in HISS, two electrons are unpaired, though the structure was found without spin."]}]}], "note_on_the_runs": "A run of rough relaxations has up to four, with the time of all and the steps of the longest.", "run_times": ["rough r²SCAN relaxations of a search, in our DFT code, 7 runs (167 atoms): 51 to 528 s each on 8 vCPUs (AMD EPYC).", "rough r²SCAN bands, with their saddles and descents, in our DFT code, 43 runs (167 atoms): 115 to 1,898 s each on 8 vCPUs (AMD EPYC, Intel Xeon).", "r²SCAN saddle search and single point, in our DFT code, 6 runs (167 atoms): 292 to 495 s each on 8 vCPUs (AMD EPYC, AMD EPYC 9755).", "HSE06 saddle search and single point, in our DFT code, 4 runs (167 atoms): 33 to 81 s each on one H200.", "a rough r²SCAN saddle and its descents, in our DFT code (167 atoms): 1,493 s on 4 vCPUs (Intel Xeon).", "single points in HSE06, DD-PBE0, HISS, with the search for lower states, in our DFT code, 6 runs (167 atoms): 38 to 176 s each on one H200.", "r²SCAN relaxation and single point, in our DFT code, 4 runs (167 atoms): 249 to 295 s each on 8 vCPUs (AMD EPYC, AMD EPYC 9755).", "HSE06 relaxation and single point, in our DFT code, 3 runs (167 atoms): 26 to 28 s each on one H200.", "the whole cell's rough r²SCAN force constants, by finite differences, in our DFT code, 5 runs (167 atoms): 177 to 206 s each on one H200.", "single points in HSE06, DD-PBE0, HISS, with the search for lower states, in our DFT code, 2 runs (167 atoms): 39 to 40 s each on one H100.", "HSE06 saddle search and single point, in our DFT code (167 atoms): 30 s on one H100.", "HSE06 relaxation and single point, in our DFT code (167 atoms): 22 s on one H100.", "the whole cell's rough r²SCAN force constants, by finite differences, in our DFT code, 2 runs (167 atoms): 186 to 193 s each on one H100.", "single points in r²SCAN, HSE06, DD-PBE0, HISS, with the search for lower states, in our DFT code, 2 runs (167 atoms): 46 to 64 s each on one H100."]}